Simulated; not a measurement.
{"formula": "La3Zn2Si2", "space_group": "Immm", "property": "Bader charges", "method": {"name": "r²SCAN, with Bader's analysis of the density", "program": "our DFT code", "known_error": "In our tests on over 100 crystals, our DFT code's and VASP's mean charges of an element differed by 0.01 e in the median, and by about 0.3 e at most, in perchlorates, where our DFT code's match a calculation with all the electrons."}, "notes": ["Sites are numbered by element in the order of the structure's list, and are given only where an element's atoms differ by 0.05 e or more.", "A Bader charge is not an oxidation state: in a salt it's usually smaller, and in an alloy it also counts how the atoms share the space.", "Our own script averages the atoms' charges, and gives any maximum of the density on a bond between two like atoms of a non-metal or metalloid to those atoms."], "caution": "Some of these results are doubtful; see the notes after them.", "values": {"mean_charges_e": null}, "structure": {"cell": {"a": 4.186, "b": 4.45, "c": 18.795}, "sites": [["La", "2a", 0, 0, 0], ["La", "4j", 0.5, 0, 0.1869], ["Zn", "4i", 0, 0, 0.4346], ["Si", "4j", 0.5, 0, 0.3618]], "relaxed_in": "r²SCAN", "starting_structure": "a guess, made by putting other elements into another crystal's structure, and relaxing or resizing it with learned potentials"}, "ground_state": {"method": "r²SCAN", "program": "our DFT code", "energy_above_hull_meV_per_atom": 0, "magnetic_order": "antiferromagnetic"}, "notes_on_the_results": {"notes": ["A run for this analysis departs from the ground state's: a moment differs by 0.22 μB. So one of the two isn't converged, or they are in different states. For that reason its figures, which follow, don't count as the crystal's values.", "Bader charges, in e, as each element's mean: La +1.34, Zn −0.55 and Si −1.45.", "Where an element's atoms differ, their charges by site are: La1 +1.45 and La2 +1.28.", "The atoms' regions have mean volumes, in Å³, of: La 25.2, Zn 20.3 and Si 29.4.", "The remaining notes are on the crystal's structure and ground state.", "Learned potentials relaxed some other structures of this formula and put them higher, and DFT didn't calculate them, so one may still be lower.", "Only some starts reach its moments, and DFT often gives such a metal moments that the real one lacks, so this one's may not be real."]}, "run_times": {"this_property": ["Our DFT code, r²SCAN single point with Bader charges, 2 runs (14 atoms, 256 k-points, spin-polarised): 65 to 98 s each on 16 vCPUs (AMD EPYC)."]}}